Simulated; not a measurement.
{"material": "F-43m BP(110) on Pnma MoO₃(100)", "family": "junctions of semiconductors and insulators", "design": {"substrate": "MoO3", "film": "BP", "fit": 1}, "method": "One abrupt interface between two stoichiometric slabs in vacuum, at 0 K, with the film strained to the substrate. Indices are on the axes of each space group's standard setting. Each crystal was relaxed beforehand in r²SCAN+rVV10 in VASP. The learned potential PET-MAD ranked its faces and endings, and with D3 chose the arrangement, and but for magnetic metals and some other magnets set the film's thinning and inner displacements and each slab's far face, which DFT holds as they are. r²SCAN+rVV10 in our DFT code (PAW, 480 eV, dipole correction) relaxed up to 6 Å on each side of the interface, and the same atoms of each slab alone, for up to three pairs of endings. The values are those of the pair with the highest work of separation less the cost of its two cuts, which is the potential's less what the bare slabs gain in DFT. Band edges are those of the unstrained bulk crystals in HSE06, plus any spin–orbit shift from r²SCAN in VASP, lined up by the atoms' potentials in each slab's middle, and followed to the interface along any field there.", "check_against_measurements": {"summary": "The valence offsets were compared with published measurements on 103 pairs, whatever face was measured, and the conduction offsets on 40, many of them derived from measured gaps. They were 0.91 and 0.93 eV off (root mean square). Half of the valence offsets were within 0.38 eV, but 19 missed by over 1 eV, and the worst by 3.9 eV. Sorted afterwards, those with a face that is said to be made neutral by a partly filled plane, or with a warning of a field, did no better than predicting no change, and those with a gap of over 6 eV were about 1.2 eV off. The work and the dipole are unchecked. About a fifth of the library was added after this comparison: most of its magnets, ordered alloys and semimetals, every crystal of over 24 atoms, and those with Pr, Nd or a noble gas.", "properties": {"valence offset": {"bar": "missed, with a mean error in a change of 0.92 eV, against a bar of 0.35 and 1.76 for predicting no change", "least_change_taken_as_resolved": "0.95 eV"}, "conduction offset": {"bar": "missed, with a mean error in a change of 0.70 eV, against a bar of 0.35 and 1.42 for predicting no change", "least_change_taken_as_resolved": "0.95 eV"}}}, "known_limit": "Our DFT code often warns that a k-mesh, which is shifted off Γ, lacks the crystal's symmetry. For 107 bulk crystals with that warning, the HSE06 gaps were within 0.1 eV of VASP's. Its effect on the slabs is untested.", "warnings": ["Nothing tests how far the two crystals would react in time, or whether this interface could be grown. Other faces, endings or oxygen contents can give very different values."], "caution": "Some of these results are doubtful; see the notes after them.", "substrate": {"formula": "MoO3", "space_group": "Pnma", "lattice_lengths_A": [13.616, 3.687, 3.901], "face": "(100)", "cells_in_the_ending": 1, "outer_planes_before_relaxing": "O, MoO at 1.8 Å, O at 2.2 Å", "on_the_relaxed_bare_face": "each element's outermost atom lies at a depth of 0.0 Å for O and 1.7 Å for Mo", "hse06_gap_eV": 3.2, "r2scan_rvv10_gap_without_spin_orbit_coupling_eV": 2.25, "spin_orbit_coupling_included": true, "bare_ionisation_energy_eV": 9.53, "bare_electron_affinity_eV": 6.32}, "film": {"formula": "BP", "space_group": "F-43m", "lattice_lengths_A": [4.527, 4.527, 4.527], "face": "(110)", "cells_in_the_ending": 1, "outer_planes_before_relaxing": "BP, BP at 1.6 Å", "on_the_relaxed_bare_face": "each element's outermost atom lies at a depth of 0.0 Å for P and 0.5 Å for B", "note": "The lattice lengths are the unstrained crystal's, and the bare levels the strained film's.", "hse06_gap_eV": 1.95, "r2scan_rvv10_gap_without_spin_orbit_coupling_eV": 1.38, "spin_orbit_coupling_included": false, "bare_ionisation_energy_eV": 6.06, "bare_electron_affinity_eV": 4.11}, "fit": "5 cells of BP(110) on 5 of MoO₃(100), with [1-1-2] along [011], in 71.9 Å² and 260 atoms; the film is strained by +2.6% and −3.2% in the plane and +0.4% along its normal", "values": {"valence_offset_eV": 2.14, "conduction_offset_eV": 0.89, "work_of_separation_J_per_m2": 1.06, "shortest_distance_across_A": 1.42, "interface_dipole_eV": -1.32, "alignment": "staggered (type II), with the lower conduction edge in MoO₃ and the higher valence edge in BP"}, "standard_errors": {}, "definitions": {"valence_offset_eV": "The film's valence edge less the substrate's.", "conduction_offset_eV": "The film's conduction edge less the substrate's.", "work_of_separation_J_per_m2": "The energy to part the interface into two relaxed slabs, with the film still strained.", "shortest_distance_across_A": "The shortest distance between an atom of the substrate and one of the film.", "interface_dipole_eV": "How far joining raises the film's levels against the substrate's, from where a common vacuum level puts them."}, "search": ["the learned potential PET-MAD, with D3's dispersion, relaxed 32 placings, and has a work of separation of 1.12 J/m² for this one", "MoO₃ ends, before relaxing and in one cell of its face, in O, MoO at 1.8 Å, O at 2.2 Å", "BP ends, before relaxing and in one cell of its face, in BP, BP at 1.6 Å"], "other_endings": [], "bonding": "shortest distance across 1.42 Å (B–O, the film's atom first); contacts within 1.17 times their covalent radii and 0.7 Å of both atoms' shortest: B–O 4.2 per nm² at 1.42–1.44 Å, P–O 2.8 per nm² at 1.56–1.57 Å", "structure": {"cell_A": [[3.687, 3.901, 0.0], [-11.061, 7.803, 0.0], [0.0, 0.0, 56.0]], "symbols": "O Mo O O O O Mo O O Mo O O O O Mo O O Mo O O O O Mo O O Mo O O O O Mo O O Mo O O O O Mo O O Mo O O O O Mo O O Mo O O O O Mo O O Mo O O O O Mo O O Mo O O O O Mo O O Mo O O O O Mo O O Mo O O O O Mo O O Mo O O O O Mo O O Mo O O O O Mo O O Mo O O O O Mo O O Mo O O O O Mo O B P B P B P B P B P B P B P B P B P B P B P B P B P B P B P B P B P B P B P B P B P B P B P B P B P B P B P B P B P B P B P B P B P B P B P B P B P B P B P B P B P B P B P B P B P B P B P B P B P B P B P B P B P B P B P B P B P B P B P B P B P B P B P B P B P B P B P B P B P B P", "substrate_atoms": 120, "positions_from_the_learned_potential_A": [[-6.45, 7.92, 6.9], [-6.45, 8.09, 8.55], [-6.46, 9.82, 8.77], [-4.61, 7.79, 9.09], [-10.14, 7.8, 10.93], [-4.61, 9.68, 11.23], [-8.3, 7.51, 11.46], [-8.3, 7.67, 13.12], [-6.45, 9.62, 13.72], [-6.45, 9.45, 15.38], [-10.14, 7.72, 15.61], [-4.61, 9.75, 15.91], [-6.45, 9.75, 17.74], [-4.61, 7.89, 18.04], [-8.3, 6.15, 18.27], [-8.3, 5.99, 19.93], [-6.45, 7.94, 20.53], [-6.44, 8.09, 22.17], [-6.42, 9.84, 22.41], [-4.62, 7.76, 22.82], [-10.07, 7.91, 24.42], [-4.69, 9.57, 24.65], [-8.38, 7.37, 25.01], [-8.86, 7.14, 26.73], [-2.77, 4.01, 6.9], [-2.77, 4.18, 8.55], [-2.77, 5.92, 8.77], [-0.93, 3.89, 9.09], [-2.77, 7.8, 10.93], [-0.93, 5.78, 11.23], [-4.61, 3.61, 11.46], [-4.61, 3.77, 13.12], [-2.77, 5.72, 13.72], [-2.77, 5.55, 15.38], [-2.77, 7.72, 15.61], [-0.92, 5.85, 15.91], [-2.77, 5.85, 17.74], [-0.92, 3.98, 18.04], [-0.92, 6.15, 18.27], [-0.92, 5.99, 19.93], [-2.77, 4.04, 20.53], [-2.81, 4.16, 22.19], [-2.81, 5.92, 22.43], [-0.9, 4.01, 22.83], [-2.75, 7.77, 24.84], [-0.8, 5.87, 25.13], [-4.56, 3.72, 25.17], [-4.07, 4.25, 26.85], [-2.77, 7.92, 6.9], [-2.77, 8.09, 8.55], [-6.46, 5.92, 8.77], [-4.61, 3.89, 9.09], [-6.46, 7.8, 10.93], [-4.61, 5.78, 11.23], [-4.61, 7.51, 11.46], [-4.61, 7.67, 13.12], [-6.45, 5.72, 13.72], [-6.45, 5.55, 15.38], [-6.45, 7.72, 15.61], [-4.61, 5.85, 15.91], [-6.45, 5.85, 17.74], [-4.61, 3.98, 18.04], [-4.61, 6.15, 18.27], [-4.61, 5.99, 19.93], [-2.77, 7.94, 20.53], [-2.76, 8.05, 22.18], [-6.47, 5.89, 22.45], [-4.64, 3.86, 22.87], [-6.6, 7.73, 24.8], [-4.68, 5.8, 24.84], [-4.63, 7.53, 25.0], [-4.69, 7.73, 26.79], [-10.14, 7.92, 6.9], [-10.14, 8.09, 8.55], [0.92, 2.02, 8.77], [-8.3, 7.79, 9.09], [0.92, 3.9, 10.93], [-8.3, 9.68, 11.23], [2.76, 3.61, 11.46], [2.77, 3.77, 13.12], [0.92, 1.82, 13.72], [0.92, 1.65, 15.38], [0.92, 3.82, 15.61], [-8.3, 9.75, 15.91], [0.92, 1.95, 17.74], [-8.3, 7.89, 18.04], [-8.3, 10.05, 18.27], [-8.3, 9.89, 19.93], [-10.14, 7.94, 20.53], [-10.1, 8.12, 22.18], [0.91, 2.08, 22.41], [-8.26, 7.85, 22.76], [0.96, 3.92, 24.86], [-8.26, 9.76, 25.15], [2.81, 3.65, 24.88], [-0.36, 0.37, 26.7], [0.92, 4.01, 6.9], [0.92, 4.18, 8.55], [-2.77, 2.02, 8.77], [2.76, 3.89, 9.09], [-2.77, 3.9, 10.93], [-0.93, 1.88, 11.23], [-0.92, 3.61, 11.46], [-0.92, 3.77, 13.12], [0.92, 5.72, 13.72], [0.92, 5.55, 15.38], [-2.77, 3.82, 15.61], [-0.92, 1.95, 15.91], [-2.77, 1.95, 17.74], [2.77, 3.98, 18.04], [-0.92, 2.25, 18.27], [-0.92, 2.08, 19.93], [0.92, 4.04, 20.53], [0.93, 4.19, 22.17], [-2.71, 2.05, 22.42], [2.76, 3.9, 22.84], [-2.77, 4.03, 24.56], [-0.94, 1.97, 24.74], [-0.9, 3.68, 24.88], [-0.89, 3.68, 26.86], [-1.18, 6.76, 48.62], [-4.32, 4.61, 49.1], [-3.26, 4.71, 47.37], [-2.55, 6.5, 47.34], [-1.41, 6.66, 45.73], [-4.36, 4.54, 45.74], [-3.26, 4.71, 44.13], [-2.52, 6.49, 44.13], [-1.41, 6.67, 42.53], [-4.37, 4.54, 42.53], [-3.26, 4.71, 40.92], [-2.52, 6.49, 40.92], [-1.41, 6.67, 39.31], [-4.37, 4.54, 39.31], [-3.26, 4.71, 37.71], [-2.52, 6.49, 37.71], [-1.41, 6.67, 36.1], [-4.37, 4.54, 36.1], [-3.26, 4.71, 34.5], [-2.52, 6.49, 34.49], [-1.42, 6.66, 32.89], [-4.37, 4.54, 32.89], [-3.28, 4.7, 31.27], [-2.54, 6.48, 31.28], [-1.48, 6.65, 29.64], [-4.41, 4.52, 29.67], [-3.34, 4.68, 28.02], [-2.54, 6.47, 28.02], [-0.44, 3.64, 48.62], [0.1, 5.39, 49.1], [1.16, 5.49, 47.37], [-1.81, 3.38, 47.34], [-0.68, 3.54, 45.73], [0.06, 5.32, 45.74], [1.17, 5.49, 44.13], [-1.79, 3.37, 44.13], [-0.68, 3.54, 42.53], [0.06, 5.32, 42.53], [1.17, 5.49, 40.92], [-1.79, 3.37, 40.92], [-0.68, 3.54, 39.31], [0.06, 5.32, 39.31], [1.17, 5.49, 37.71], [-1.79, 3.37, 37.71], [-0.68, 3.54, 36.1], [0.06, 5.32, 36.1], [1.17, 5.49, 34.5], [-1.79, 3.37, 34.49], [-0.68, 3.54, 32.9], [0.05, 5.32, 32.9], [1.15, 5.49, 31.31], [-1.81, 3.37, 31.3], [-0.7, 3.54, 29.7], [0.01, 5.33, 29.68], [1.31, 5.52, 28.34], [-1.83, 3.38, 28.1], [-6.34, 9.1, 48.62], [-9.48, 6.95, 49.1], [-8.42, 7.05, 47.37], [-7.71, 8.84, 47.34], [-6.57, 9.01, 45.73], [-9.53, 6.88, 45.74], [-8.42, 7.06, 44.13], [-7.68, 8.83, 44.13], [-6.58, 9.01, 42.53], [-9.53, 6.88, 42.53], [-8.42, 7.06, 40.92], [-7.68, 8.83, 40.92], [-6.58, 9.01, 39.31], [-9.53, 6.88, 39.31], [-8.42, 7.06, 37.71], [-7.68, 8.83, 37.71], [-6.58, 9.01, 36.1], [-9.53, 6.88, 36.1], [-8.42, 7.06, 34.5], [-7.68, 8.83, 34.49], [-6.56, 9.01, 32.91], [-9.52, 6.89, 32.88], [-8.39, 7.08, 31.27], [-7.65, 8.86, 31.3], [-6.5, 9.04, 29.73], [-9.48, 6.92, 29.65], [-8.27, 7.12, 28.07], [-7.58, 8.95, 28.14], [0.29, 0.51, 48.62], [0.84, 2.27, 49.1], [1.9, 2.37, 47.37], [2.61, 4.16, 47.34], [0.06, 0.42, 45.73], [0.8, 2.2, 45.74], [1.9, 2.37, 44.13], [2.64, 4.15, 44.13], [0.06, 0.42, 42.53], [0.8, 2.2, 42.53], [1.9, 2.37, 40.92], [2.64, 4.15, 40.92], [0.06, 0.42, 39.31], [0.8, 2.2, 39.31], [1.9, 2.37, 37.71], [2.64, 4.15, 37.71], [0.06, 0.42, 36.1], [0.8, 2.2, 36.1], [1.9, 2.37, 34.5], [2.64, 4.15, 34.49], [0.06, 0.42, 32.89], [0.79, 2.2, 32.9], [1.9, 2.36, 31.31], [2.63, 4.15, 31.29], [0.07, 0.4, 29.67], [0.75, 2.19, 29.71], [2.12, 2.37, 28.44], [2.55, 4.14, 28.07], [-5.6, 5.98, 48.62], [-5.06, 7.73, 49.1], [-4.0, 7.83, 47.37], [-6.97, 5.72, 47.34], [-5.84, 5.88, 45.73], [-5.1, 7.66, 45.74], [-3.99, 7.84, 44.13], [-6.95, 5.71, 44.13], [-5.84, 5.88, 42.53], [-5.1, 7.66, 42.53], [-3.99, 7.84, 40.92], [-6.95, 5.71, 40.92], [-5.84, 5.88, 39.31], [-5.1, 7.66, 39.31], [-3.99, 7.84, 37.71], [-6.95, 5.71, 37.71], [-5.84, 5.88, 36.1], [-5.1, 7.66, 36.1], [-3.99, 7.84, 34.5], [-6.95, 5.71, 34.49], [-5.84, 5.89, 32.9], [-5.1, 7.67, 32.89], [-3.98, 7.85, 31.27], [-6.93, 5.73, 31.29], [-5.83, 5.9, 29.67], [-5.08, 7.68, 29.67], [-3.94, 7.87, 28.03], [-6.86, 5.77, 28.08]], "relaxed_positions_A": [[-6.45, 7.92, 6.9], [-6.45, 8.09, 8.55], [-6.46, 9.82, 8.77], [-4.61, 7.79, 9.09], [-10.14, 7.8, 10.93], [-4.61, 9.68, 11.23], [-8.3, 7.51, 11.46], [-8.3, 7.67, 13.12], [-6.45, 9.62, 13.72], [-6.45, 9.45, 15.38], [-10.14, 7.72, 15.61], [-4.61, 9.75, 15.91], [-6.45, 9.75, 17.74], [-4.61, 7.89, 18.04], [-8.3, 6.15, 18.27], [-8.3, 5.99, 19.93], [-6.45, 7.94, 20.53], [-6.44, 8.04, 22.18], [-6.41, 9.84, 22.4], [-4.61, 7.82, 22.86], [-10.07, 7.91, 24.44], [-4.61, 9.64, 24.73], [-8.37, 7.45, 25.04], [-8.89, 7.21, 26.76], [-2.77, 4.01, 6.9], [-2.77, 4.18, 8.55], [-2.77, 5.92, 8.77], [-0.93, 3.89, 9.09], [-2.77, 7.8, 10.93], [-0.93, 5.78, 11.23], [-4.61, 3.61, 11.46], [-4.61, 3.77, 13.12], [-2.77, 5.72, 13.72], [-2.77, 5.55, 15.38], [-2.77, 7.72, 15.61], [-0.92, 5.85, 15.91], [-2.77, 5.85, 17.74], [-0.92, 3.98, 18.04], [-0.92, 6.15, 18.27], [-0.92, 5.99, 19.93], [-2.77, 4.04, 20.53], [-2.79, 4.11, 22.2], [-2.81, 5.92, 22.41], [-0.9, 4.04, 22.87], [-2.72, 7.82, 24.86], [-0.82, 5.9, 25.16], [-4.55, 3.75, 25.11], [-4.16, 4.23, 26.86], [-2.77, 7.92, 6.9], [-2.77, 8.09, 8.55], [-6.46, 5.92, 8.77], [-4.61, 3.89, 9.09], [-6.46, 7.8, 10.93], [-4.61, 5.78, 11.23], [-4.61, 7.51, 11.46], [-4.61, 7.67, 13.12], [-6.45, 5.72, 13.72], [-6.45, 5.55, 15.38], [-6.45, 7.72, 15.61], [-4.61, 5.85, 15.91], [-6.45, 5.85, 17.74], [-4.61, 3.98, 18.04], [-4.61, 6.15, 18.27], [-4.61, 5.99, 19.93], [-2.77, 7.94, 20.53], [-2.76, 8.0, 22.19], [-6.45, 5.9, 22.43], [-4.64, 3.9, 22.91], [-6.55, 7.82, 24.79], [-4.65, 5.85, 24.88], [-4.65, 7.59, 24.98], [-4.73, 7.73, 26.81], [-10.14, 7.92, 6.9], [-10.14, 8.09, 8.55], [0.92, 2.02, 8.77], [-8.3, 7.79, 9.09], [0.92, 3.9, 10.93], [-8.3, 9.68, 11.23], [2.76, 3.61, 11.46], [2.77, 3.77, 13.12], [0.92, 1.82, 13.72], [0.92, 1.65, 15.38], [0.92, 3.82, 15.61], [-8.3, 9.75, 15.91], [0.92, 1.95, 17.74], [-8.3, 7.89, 18.04], [-8.3, 10.05, 18.27], [-8.3, 9.89, 19.93], [-10.14, 7.94, 20.53], [-10.1, 8.05, 22.19], [0.91, 2.08, 22.41], [-8.25, 7.9, 22.81], [0.97, 3.96, 24.94], [-8.29, 9.78, 25.14], [2.81, 3.68, 24.91], [-0.34, 0.39, 26.77], [0.92, 4.01, 6.9], [0.92, 4.18, 8.55], [-2.77, 2.02, 8.77], [2.76, 3.89, 9.09], [-2.77, 3.9, 10.93], [-0.93, 1.88, 11.23], [-0.92, 3.61, 11.46], [-0.92, 3.77, 13.12], [0.92, 5.72, 13.72], [0.92, 5.55, 15.38], [-2.77, 3.82, 15.61], [-0.92, 1.95, 15.91], [-2.77, 1.95, 17.74], [2.77, 3.98, 18.04], [-0.92, 2.25, 18.27], [-0.92, 2.08, 19.93], [0.92, 4.04, 20.53], [0.93, 4.12, 22.17], [-2.73, 2.04, 22.42], [2.76, 3.94, 22.87], [-2.77, 4.05, 24.54], [-0.92, 2.0, 24.82], [-0.88, 3.71, 24.91], [-0.86, 3.69, 26.92], [-1.22, 6.76, 48.67], [-4.36, 4.61, 49.15], [-3.29, 4.72, 47.41], [-2.58, 6.5, 47.39], [-1.45, 6.67, 45.77], [-4.4, 4.55, 45.79], [-3.29, 4.72, 44.18], [-2.56, 6.5, 44.18], [-1.45, 6.67, 42.57], [-4.4, 4.55, 42.57], [-3.29, 4.72, 40.96], [-2.56, 6.5, 40.96], [-1.45, 6.67, 39.36], [-4.4, 4.55, 39.36], [-3.29, 4.72, 37.75], [-2.56, 6.5, 37.75], [-1.45, 6.67, 36.15], [-4.4, 4.55, 36.15], [-3.29, 4.72, 34.54], [-2.56, 6.5, 34.54], [-1.46, 6.67, 32.93], [-4.41, 4.55, 32.93], [-3.32, 4.71, 31.31], [-2.57, 6.49, 31.32], [-1.52, 6.64, 29.68], [-4.45, 4.53, 29.7], [-3.4, 4.65, 28.0], [-2.59, 6.45, 28.05], [-0.48, 3.64, 48.67], [0.07, 5.39, 49.15], [1.13, 5.5, 47.41], [-1.84, 3.38, 47.39], [-0.71, 3.55, 45.77], [0.03, 5.33, 45.79], [1.13, 5.5, 44.18], [-1.82, 3.38, 44.18], [-0.71, 3.55, 42.57], [0.02, 5.33, 42.57], [1.13, 5.5, 40.96], [-1.82, 3.38, 40.96], [-0.71, 3.55, 39.36], [0.02, 5.33, 39.36], [1.13, 5.5, 37.75], [-1.82, 3.38, 37.75], [-0.71, 3.55, 36.15], [0.02, 5.33, 36.15], [1.13, 5.5, 34.54], [-1.82, 3.38, 34.54], [-0.72, 3.54, 32.93], [0.01, 5.32, 32.94], [1.11, 5.49, 31.35], [-1.85, 3.37, 31.33], [-0.74, 3.53, 29.74], [-0.03, 5.33, 29.72], [1.29, 5.52, 28.37], [-1.85, 3.4, 28.1], [-6.38, 9.1, 48.67], [-9.52, 6.95, 49.15], [-8.46, 7.06, 47.41], [-7.74, 8.84, 47.39], [-6.61, 9.01, 45.77], [-9.56, 6.89, 45.79], [-8.45, 7.06, 44.18], [-7.72, 8.84, 44.18], [-6.61, 9.01, 42.57], [-9.56, 6.89, 42.57], [-8.45, 7.06, 40.96], [-7.72, 8.84, 40.96], [-6.61, 9.01, 39.36], [-9.56, 6.89, 39.36], [-8.45, 7.06, 37.75], [-7.72, 8.84, 37.75], [-6.61, 9.01, 36.15], [-9.56, 6.89, 36.15], [-8.45, 7.06, 34.54], [-7.72, 8.84, 34.54], [-6.6, 9.02, 32.94], [-9.55, 6.89, 32.92], [-8.43, 7.08, 31.31], [-7.69, 8.85, 31.33], [-6.54, 9.05, 29.76], [-9.51, 6.92, 29.67], [-8.33, 7.14, 28.09], [-7.56, 8.95, 28.1], [0.26, 0.52, 48.67], [0.8, 2.27, 49.15], [1.87, 2.38, 47.41], [2.58, 4.16, 47.39], [0.03, 0.43, 45.77], [0.76, 2.21, 45.79], [1.87, 2.38, 44.18], [2.6, 4.16, 44.18], [0.03, 0.43, 42.57], [0.76, 2.21, 42.57], [1.87, 2.38, 40.96], [2.6, 4.16, 40.96], [0.03, 0.43, 39.36], [0.76, 2.21, 39.36], [1.87, 2.38, 37.75], [2.6, 4.16, 37.75], [0.03, 0.43, 36.15], [0.76, 2.21, 36.15], [1.87, 2.38, 34.54], [2.6, 4.16, 34.54], [0.02, 0.42, 32.93], [0.75, 2.2, 32.94], [1.87, 2.36, 31.35], [2.58, 4.15, 31.33], [0.02, 0.39, 29.73], [0.71, 2.18, 29.73], [2.11, 2.35, 28.48], [2.55, 4.13, 28.1], [-5.64, 5.98, 48.67], [-5.1, 7.73, 49.15], [-4.03, 7.84, 47.41], [-7.01, 5.72, 47.39], [-5.87, 5.89, 45.77], [-5.14, 7.67, 45.79], [-4.03, 7.84, 44.18], [-6.98, 5.72, 44.18], [-5.87, 5.89, 42.57], [-5.14, 7.67, 42.57], [-4.03, 7.84, 40.96], [-6.98, 5.72, 40.96], [-5.87, 5.89, 39.36], [-5.14, 7.67, 39.36], [-4.03, 7.84, 37.75], [-6.98, 5.72, 37.75], [-5.87, 5.89, 36.15], [-5.14, 7.67, 36.15], [-4.03, 7.84, 34.54], [-6.98, 5.72, 34.54], [-5.88, 5.9, 32.93], [-5.12, 7.68, 32.92], [-4.01, 7.85, 31.3], [-6.96, 5.73, 31.32], [-5.87, 5.9, 29.69], [-5.1, 7.68, 29.69], [-3.98, 7.86, 28.0], [-6.89, 5.78, 28.07]], "largest_force_eV_per_A": 0.096}, "notes_on_the_results": {"warnings": ["Alone, the slab of BP has states deep in its gap, as a face that isn't fully reconstructed does. Its bare levels, the dipole and the work may therefore be far from a real surface's, and so may the line-up where the crystals hardly bond.", "The joined cell has next to no gap in r²SCAN, so the offsets depend on how the states there are filled."]}, "run_times": ["structure search with the learned potential PET-MAD and D3 (260 atoms): 916 s on 16 vCPUs (AMD EPYC).", "r²SCAN+rVV10 potentials and edges of a bulk crystal in our DFT code, 2 runs (2 to 16 atoms): 6 s each on 16 vCPUs (AMD EPYC, Intel Xeon).", "HSE06 band edges of a bulk crystal in our DFT code, 2 runs (2 to 16 atoms): 7 to 13 s each on 16 vCPUs (Intel Xeon).", "r²SCAN+rVV10 relaxation of a slab in our DFT code, 3 runs (120 to 260 atoms): 159 to 1,405 s each on 16 vCPUs (AMD EPYC).", "r²SCAN+rVV10 single point of a slab in our DFT code, 3 runs (120 to 260 atoms): 62 to 231 s each on 16 vCPUs (AMD EPYC, Intel Xeon)."]}